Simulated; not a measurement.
{"material": "Cmcm TiSi₂(021) on Fm-3m CaF₂(111)", "family": "metals on semiconductors and insulators", "design": {"substrate": "CaF2", "film": "TiSi2 Cmcm", "fit": 1}, "method": "One abrupt interface between two stoichiometric slabs in vacuum, at 0 K, with the film strained to the substrate. Indices are on the axes of each space group's standard setting. Each crystal was relaxed beforehand in r²SCAN+rVV10 in VASP. The learned potential PET-MAD ranked its faces and endings, and with D3 chose the arrangement, and but for magnetic metals and some other magnets set the film's thinning and inner displacements and each slab's far face, which DFT holds as they are. r²SCAN+rVV10 in our DFT code (PAW, 480 eV, dipole correction) relaxed up to 6 Å on each side of the interface, and the same atoms of each slab alone, for up to three pairs of endings. The values are those of the pair with the highest work of separation less the cost of its two cuts, which is the potential's less what the bare slabs gain in DFT. Band edges are those of the unstrained bulk crystals in HSE06, plus any spin–orbit shift from r²SCAN in VASP, lined up by the atoms' potentials in each slab's middle, and followed to the interface along any field there.", "check_against_measurements": {"summary": "The barriers were compared with published measurements on 249 pairs, whatever face was measured and with a pair's two barriers related by its measured gap, and were 0.45 eV off for electrons and 0.53 for holes (root mean square), with the largest misses on wide gaps. Their differences between two substrates under one metal beat predicting none, though for electrons only narrowly without the gaps of over 5 eV, but those between two metals on one substrate didn't: they were 0.44 eV off against 0.38, though 70% of those measured at 0.2 eV or more had the right sign. The works were compared with those of 62 pairs, mostly from liquid drops on ceramics or glass and then raised by 28% (the median by which the solid metals' calculated surface energies exceed their liquids' measured surface tensions), and were 0.76 J/m² too high on average, most of all on nitrides, SiC and diamond, and their differences were worse than predicting none (1.04 against 0.54 J/m²). The dipole is unchecked. Where two metals' barriers were calculated to differ by 0.65 eV or more, the measured difference was typically a third of that, so a ranking of metals is the calculation's, and may not hold in real contacts. The 25 electron barriers that were calculated at 0.6 eV or less, with 1.5 eV or more for holes, were 0.5 eV too low on average. About a fifth of the library was added after this comparison: most of its magnets, ordered alloys and semimetals, every crystal of over 24 atoms, and those with Pr, Nd or a noble gas. Eleven electron barriers with those metals, seven of them Cr's, were then 0.77 eV off, or 0.43 without Cr on BN, which was 2.2 eV too low. Three more were stopped unfinished.", "properties": {"electron barrier": {"bar": "missed, with an error in a change of substrate of 0.63 eV, against a bar of 0.40 and 1.31 for predicting no change", "least_change_taken_as_resolved": "0.65 eV"}, "hole barrier": {"bar": "missed, with an error in a change of substrate of 0.80 eV, against a bar of 0.40 and 1.71 for predicting no change", "least_change_taken_as_resolved": "0.8 eV"}}, "failed": {"a barrier's change between two metals on one substrate": "an error of 0.44 eV, against a bar of 0.40 and 0.38 for predicting no change", "work of separation": "an error in a change of 1.04 J/m², against a bar of 0.45 and 0.54 for predicting no change"}}, "known_limit": "Against measurements of liquid metals on crystals with a gap, this method's works of separation did worse than predicting no change. They are those of ideal, clean faces, and can be many times the measured ones, above all on diamond, SiC and nitrides. Our DFT code often warns that a k-mesh, which is shifted off Γ, lacks the crystal's symmetry. For 107 bulk crystals with that warning, the HSE06 gaps were within 0.1 eV of VASP's. Its effect on the slabs is untested.", "warnings": ["Nothing tests how far the two crystals would react in time, or whether this interface could be grown. Other faces, endings or oxygen contents can give very different values."], "substrate": {"formula": "CaF2", "space_group": "Fm-3m", "lattice_lengths_A": [5.427, 5.427, 5.427], "face": "(111)", "cells_in_the_ending": 1, "outer_planes_before_relaxing": "F, Ca at 0.8 Å, F at 1.6 Å", "on_the_relaxed_bare_face": "each element's outermost atom lies at a depth of 0.0 Å for F and 0.8 Å for Ca", "hse06_gap_eV": 9.49, "r2scan_rvv10_gap_without_spin_orbit_coupling_eV": 7.94, "spin_orbit_coupling_included": false, "bare_ionisation_energy_eV": 9.65, "bare_electron_affinity_eV": 0.16}, "film": {"formula": "TiSi2", "space_group": "Cmcm", "lattice_lengths_A": [3.522, 13.501, 3.563], "face": "(021)", "cells_in_the_ending": 1, "outer_planes_before_relaxing": "Si, Si at 0.4 Å, Ti₂ at 1.2 Å, Si at 1.9 Å", "on_the_relaxed_bare_face": "each element's outermost atom lies at a depth of 0.0 Å for Si and 1.0 Å for Ti", "note": "The lattice lengths are the unstrained crystal's, and the bare levels the strained film's.", "bare_work_function_eV": 4.84}, "fit": "3 cells of TiSi₂(021) on 6 of CaF₂(111), with [1-12] along [10-1], in 76.5 Å² and 180 atoms; the film is strained by −0.5% and −4.7% in the plane and +1.8% along its normal", "values": {"electron_barrier_eV": 3.71, "hole_barrier_eV": 5.78, "work_of_separation_J_per_m2": 0.36, "shortest_distance_across_A": 1.78, "interface_dipole_eV": 0.97}, "standard_errors": {}, "definitions": {"electron_barrier_eV": "The substrate's conduction edge less the Fermi level.", "hole_barrier_eV": "The Fermi level less the substrate's valence edge.", "work_of_separation_J_per_m2": "The energy to part the interface into two relaxed slabs, with the film still strained.", "shortest_distance_across_A": "The shortest distance between an atom of the substrate and one of the film.", "interface_dipole_eV": "How far joining raises the film's levels against the substrate's, from where a common vacuum level puts them."}, "search": ["the learned potential PET-MAD, with D3's dispersion, relaxed 32 placings, and has a work of separation of 0.65 J/m² for this one", "CaF₂ ends, before relaxing and in one cell of its face, in F, Ca at 0.8 Å, F at 1.6 Å", "TiSi₂ ends, before relaxing and in one cell of its face, in Si, Si at 0.4 Å, Ti₂ at 1.2 Å, Si at 1.9 Å"], "other_endings": [], "bonding": "shortest distance across 1.78 Å (Si–F, the film's atom first); contacts within 1.17 times their covalent radii and 0.7 Å of both atoms' shortest: Si–F 1.3 per nm² at 1.78 Å", "structure": {"cell_A": [[-7.675, 0.0, 0.0], [1.919, -9.97, 0.0], [0.0, 0.0, 44.8]], "symbols": "F Ca F F Ca F F Ca F F Ca F F Ca F F Ca F F Ca F F Ca F F Ca F F Ca F F Ca F F Ca F F Ca F F Ca F F Ca F F Ca F F Ca F F Ca F F Ca F F Ca F F Ca F F Ca F F Ca F F Ca F F Ca F F Ca F F Ca F F Ca F F Ca F F Ca F F Ca F F Ca F F Ca F F Ca F F Ca F F Ca F Si Si Ti Ti Si Si Si Si Ti Ti Si Si Si Si Ti Ti Si Si Si Si Ti Ti Si Si Si Si Ti Ti Si Si Si Si Ti Ti Si Si Si Si Ti Ti Si Si Si Si Ti Ti Si Si Si Si Ti Ti Si Si Si Si Ti Ti Si Si Si Si Ti Ti Si Si Si Si Ti Ti Si Si", "substrate_atoms": 108, "positions_from_the_learned_potential_A": [[-3.83, -6.64, 6.69], [-1.92, -5.54, 7.5], [-3.83, -4.43, 8.29], [-1.92, -5.54, 9.83], [-3.84, -4.43, 10.62], [-3.84, -6.65, 11.4], [-3.84, -4.43, 12.98], [-3.84, -6.65, 13.76], [-1.92, -5.54, 14.54], [-3.84, -6.65, 16.11], [-1.92, -5.54, 16.89], [-3.84, -4.43, 17.68], [-1.91, -5.55, 19.27], [-3.85, -4.46, 19.98], [-3.82, -6.67, 20.83], [-3.99, -4.56, 22.47], [-3.72, -6.75, 23.16], [-1.93, -5.59, 23.86], [-5.75, -3.32, 6.69], [-3.84, -2.22, 7.5], [-5.75, -1.11, 8.29], [-3.84, -2.22, 9.83], [-5.76, -1.11, 10.62], [-5.76, -3.32, 11.4], [-5.76, -1.11, 12.98], [-5.76, -3.32, 13.76], [-3.84, -2.22, 14.54], [-5.76, -3.32, 16.11], [-3.84, -2.22, 16.89], [-5.76, -1.11, 17.68], [-3.83, -2.22, 19.28], [-5.74, -1.09, 19.99], [-5.75, -3.34, 20.79], [-5.81, -1.1, 22.31], [-5.73, -3.24, 23.04], [-3.88, -2.24, 23.82], [0.0, -6.64, 6.69], [-5.75, -5.54, 7.5], [0.0, -4.43, 8.29], [-5.76, -5.54, 9.83], [-0.0, -4.43, 10.62], [0.0, -6.65, 11.4], [0.0, -4.43, 12.98], [0.0, -6.65, 13.76], [-5.76, -5.54, 14.54], [0.0, -6.65, 16.11], [-5.76, -5.54, 16.89], [0.0, -4.43, 17.68], [-5.77, -5.54, 19.27], [-0.03, -4.42, 20.0], [-0.0, -6.59, 20.88], [0.0, -4.29, 22.5], [-0.08, -6.67, 23.16], [-6.05, -5.26, 24.43], [-1.91, -3.32, 6.69], [0.0, -2.22, 7.5], [-1.91, -1.11, 8.29], [0.0, -2.22, 9.83], [-1.92, -1.11, 10.62], [-1.92, -3.32, 11.4], [-1.92, -1.11, 12.98], [-1.92, -3.32, 13.76], [0.0, -2.22, 14.54], [-1.92, -3.32, 16.11], [0.0, -2.22, 16.89], [-1.92, -1.11, 17.68], [-0.02, -2.21, 19.31], [-1.91, -1.12, 20.03], [-1.99, -3.38, 20.89], [-1.71, -1.26, 22.54], [-2.06, -3.44, 23.18], [-7.14, -1.89, 24.41], [-1.91, -9.97, 6.69], [0.0, -8.86, 7.5], [-1.91, -7.75, 8.29], [0.0, -8.86, 9.83], [-1.92, -7.75, 10.62], [-3.84, -0.0, 11.4], [-1.92, -7.75, 12.98], [-3.84, 0.0, 13.76], [0.0, -8.86, 14.54], [-3.84, 0.0, 16.11], [0.0, -8.86, 16.89], [-1.92, -7.75, 17.68], [0.0, -8.85, 19.28], [-1.91, -7.77, 19.99], [-3.77, -0.06, 20.88], [-1.91, -7.79, 22.33], [-3.8, -0.04, 23.19], [-0.01, -8.86, 23.78], [-5.75, -9.97, 6.69], [-3.84, -8.86, 7.5], [-5.75, -7.75, 8.29], [-3.84, -8.86, 9.83], [-5.76, -7.75, 10.62], [0.0, -0.0, 11.4], [-5.76, -7.75, 12.98], [0.0, 0.0, 13.76], [-3.84, -8.86, 14.54], [0.0, 0.0, 16.11], [-3.84, -8.86, 16.89], [-5.76, -7.75, 17.68], [-3.82, -8.87, 19.28], [-5.76, -7.72, 20.0], [1.89, -9.88, 20.85], [-5.74, -7.55, 22.5], [-5.73, -9.82, 23.12], [-3.79, -8.91, 23.87], [-1.76, -4.07, 38.11], [-5.09, -4.87, 37.78], [-0.47, -2.06, 37.04], [-3.62, -2.77, 36.8], [-6.09, -3.35, 36.19], [-1.52, -4.03, 35.78], [-3.66, -4.53, 34.95], [-7.27, -1.87, 34.57], [-2.05, -2.41, 33.88], [-5.24, -3.15, 33.61], [-0.03, -3.7, 32.97], [-3.06, -4.37, 32.62], [-5.19, -4.87, 31.74], [-1.19, -2.22, 31.4], [-3.65, -2.77, 30.74], [-6.83, -3.51, 30.49], [-1.62, -4.05, 29.79], [-4.6, -4.72, 29.41], [0.29, -1.91, 28.61], [-2.81, -2.58, 28.16], [-5.3, -3.16, 27.56], [-0.72, -3.86, 27.33], [-3.17, -4.36, 26.58], [-6.49, -5.18, 26.17], [-1.12, -7.4, 38.11], [-4.45, -8.19, 37.78], [0.17, -5.39, 37.04], [-2.98, -6.1, 36.8], [-5.45, -6.67, 36.19], [-0.88, -7.35, 35.78], [-3.02, -7.85, 34.95], [-6.63, -5.19, 34.57], [-1.41, -5.74, 33.88], [-4.6, -6.47, 33.61], [0.61, -7.02, 32.97], [-2.42, -7.69, 32.62], [-4.55, -8.2, 31.74], [-0.55, -5.54, 31.4], [-3.01, -6.09, 30.74], [-6.19, -6.83, 30.48], [-0.98, -7.37, 29.79], [-3.96, -8.05, 29.41], [0.94, -5.22, 28.61], [-2.16, -5.88, 28.17], [-4.63, -6.47, 27.56], [-0.08, -7.15, 27.34], [-2.51, -7.67, 26.58], [-5.86, -8.48, 26.26], [-2.39, -0.75, 38.11], [-5.73, -1.55, 37.78], [0.81, -8.71, 37.04], [-2.34, -9.42, 36.8], [-6.73, -0.02, 36.19], [-2.16, -0.7, 35.78], [-4.3, -1.2, 34.95], [-5.99, -8.51, 34.57], [-0.77, -9.06, 33.88], [-3.96, -9.8, 33.61], [-0.67, -0.38, 32.97], [-3.7, -1.05, 32.62], [-5.83, -1.55, 31.74], [0.09, -8.87, 31.4], [-2.36, -9.42, 30.74], [-7.47, -0.18, 30.48], [-2.26, -0.73, 29.79], [-5.25, -1.4, 29.41], [1.58, -8.55, 28.58], [-1.53, -9.21, 28.17], [-4.0, -9.83, 27.54], [-1.36, -0.55, 27.33], [-3.8, -1.03, 26.58], [-7.19, -1.89, 26.18]], "relaxed_positions_A": [[-3.83, -6.64, 6.69], [-1.92, -5.54, 7.5], [-3.83, -4.43, 8.29], [-1.92, -5.54, 9.83], [-3.84, -4.43, 10.62], [-3.84, -6.65, 11.4], [-3.84, -4.43, 12.98], [-3.84, -6.65, 13.76], [-1.92, -5.54, 14.54], [-3.84, -6.65, 16.11], [-1.92, -5.54, 16.89], [-3.84, -4.43, 17.68], [-1.91, -5.55, 19.22], [-3.84, -4.46, 19.98], [-3.83, -6.66, 20.77], [-3.86, -4.48, 22.31], [-3.82, -6.68, 23.14], [-1.92, -5.58, 23.76], [-5.75, -3.32, 6.69], [-3.84, -2.22, 7.5], [-5.75, -1.11, 8.29], [-3.84, -2.22, 9.83], [-5.76, -1.11, 10.62], [-5.76, -3.32, 11.4], [-5.76, -1.11, 12.98], [-5.76, -3.32, 13.76], [-3.84, -2.22, 14.54], [-5.76, -3.32, 16.11], [-3.84, -2.22, 16.89], [-5.76, -1.11, 17.68], [-3.82, -2.22, 19.23], [-5.74, -1.11, 20.01], [-5.74, -3.35, 20.77], [-5.84, -1.15, 22.31], [-5.68, -3.35, 23.09], [-3.84, -2.22, 23.72], [0.0, -6.64, 6.69], [-5.75, -5.54, 7.5], [0.0, -4.43, 8.29], [-5.76, -5.54, 9.83], [-0.0, -4.43, 10.62], [0.0, -6.65, 11.4], [0.0, -4.43, 12.98], [0.0, -6.65, 13.76], [-5.76, -5.54, 14.54], [0.0, -6.65, 16.11], [-5.76, -5.54, 16.89], [0.0, -4.43, 17.68], [-5.77, -5.54, 19.22], [-0.0, -4.41, 20.03], [-0.0, -6.59, 20.83], [-0.0, -4.23, 22.43], [-0.02, -6.65, 23.14], [-5.76, -5.53, 23.82], [-1.91, -3.32, 6.69], [0.0, -2.22, 7.5], [-1.91, -1.11, 8.29], [0.0, -2.22, 9.83], [-1.92, -1.11, 10.62], [-1.92, -3.32, 11.4], [-1.92, -1.11, 12.98], [-1.92, -3.32, 13.76], [0.0, -2.22, 14.54], [-1.92, -3.32, 16.11], [0.0, -2.22, 16.89], [-1.92, -1.11, 17.68], [0.0, -2.22, 19.24], [-1.9, -1.13, 20.04], [-1.95, -3.36, 20.8], [-1.68, -1.26, 22.43], [-2.03, -3.42, 23.13], [-7.18, -1.93, 24.45], [-1.91, -9.97, 6.69], [0.0, -8.86, 7.5], [-1.91, -7.75, 8.29], [0.0, -8.86, 9.83], [-1.92, -7.75, 10.62], [-3.84, -0.0, 11.4], [-1.92, -7.75, 12.98], [-3.84, 0.0, 13.76], [0.0, -8.86, 14.54], [-3.84, 0.0, 16.11], [0.0, -8.86, 16.89], [-1.92, -7.75, 17.68], [-0.01, -8.85, 19.25], [-1.91, -7.76, 20.03], [-3.78, -0.06, 20.86], [-1.92, -7.78, 22.3], [-3.83, 0.0, 23.18], [0.0, -8.87, 23.72], [-5.75, -9.97, 6.69], [-3.84, -8.86, 7.5], [-5.75, -7.75, 8.29], [-3.84, -8.86, 9.83], [-5.76, -7.75, 10.62], [0.0, -0.0, 11.4], [-5.76, -7.75, 12.98], [0.0, 0.0, 13.76], [-3.84, -8.86, 14.54], [0.0, 0.0, 16.11], [-3.84, -8.86, 16.89], [-5.76, -7.75, 17.68], [-3.81, -8.87, 19.24], [-5.75, -7.74, 20.0], [1.92, -9.94, 20.76], [-5.74, -7.71, 22.31], [-5.72, -9.87, 23.06], [-3.83, -8.88, 23.8], [-1.95, -4.09, 38.18], [-5.28, -4.88, 37.85], [-0.66, -2.08, 37.11], [-3.81, -2.79, 36.87], [-6.28, -3.36, 36.26], [-1.72, -4.04, 35.85], [-3.85, -4.54, 35.02], [-7.46, -1.88, 34.64], [-2.24, -2.43, 33.95], [-5.43, -3.16, 33.68], [-0.22, -3.71, 33.04], [-3.25, -4.38, 32.68], [-5.38, -4.89, 31.81], [-1.4, -2.23, 31.43], [-3.87, -2.79, 30.81], [-7.03, -3.52, 30.52], [-1.84, -4.08, 29.82], [-4.83, -4.74, 29.46], [0.06, -1.92, 28.64], [-3.07, -2.59, 28.16], [-5.56, -3.18, 27.62], [-0.98, -3.86, 27.35], [-3.43, -4.38, 26.57], [-6.72, -5.18, 26.33], [-1.31, -7.41, 38.18], [-4.64, -8.21, 37.85], [-0.02, -5.4, 37.11], [-3.17, -6.11, 36.87], [-5.64, -6.68, 36.26], [-1.08, -7.36, 35.85], [-3.21, -7.86, 35.02], [-6.82, -5.2, 34.64], [-1.6, -5.75, 33.95], [-4.8, -6.49, 33.68], [0.42, -7.04, 33.04], [-2.61, -7.71, 32.68], [-4.74, -8.21, 31.81], [-0.76, -5.56, 31.43], [-3.23, -6.12, 30.8], [-6.4, -6.85, 30.51], [-1.21, -7.4, 29.82], [-4.18, -8.08, 29.45], [0.69, -5.24, 28.65], [-2.42, -5.9, 28.16], [-4.9, -6.5, 27.62], [-0.34, -7.2, 27.36], [-2.77, -7.7, 26.58], [-6.07, -8.51, 26.33], [-2.59, -0.76, 38.18], [-5.92, -1.56, 37.85], [0.62, -8.72, 37.11], [-2.53, -9.43, 36.87], [-6.92, -0.04, 36.26], [-2.36, -0.72, 35.85], [-4.49, -1.22, 35.02], [-6.18, -8.53, 34.64], [-0.96, -9.08, 33.95], [-4.16, -9.81, 33.68], [-0.86, -0.39, 33.04], [-3.89, -1.06, 32.68], [-6.02, -1.56, 31.81], [-0.12, -8.88, 31.43], [-2.59, -9.44, 30.8], [-7.67, -0.2, 30.52], [-2.48, -0.76, 29.81], [-5.48, -1.42, 29.46], [1.34, -8.57, 28.63], [-1.78, -9.24, 28.16], [-4.27, -9.85, 27.6], [-1.61, -0.58, 27.34], [-4.06, -1.06, 26.58], [-7.39, -1.91, 26.22]], "largest_force_eV_per_A": 0.061}, "run_times": ["structure search with the learned potential PET-MAD and D3 (180 atoms): 274 s on 16 vCPUs (AMD EPYC).", "r²SCAN+rVV10 potentials and edges of a bulk crystal in our DFT code (3 atoms): 9 s on 16 vCPUs (Intel Xeon).", "HSE06 band edges of a bulk crystal in our DFT code (3 atoms): 5 s on 16 vCPUs (Intel Xeon).", "r²SCAN+rVV10 relaxation of a slab in our DFT code, 3 runs (72 to 180 atoms): 92 to 1,009 s each on 16 vCPUs (Intel Xeon).", "r²SCAN+rVV10 single point of a slab in our DFT code, 3 runs (72 to 180 atoms): 90 to 615 s each on 16 vCPUs (AMD EPYC, Intel Xeon)."]}